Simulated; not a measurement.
{"property": "nucleation of a metal on a surface: a small cluster, flat against heaped", "metal": "Ti", "atoms": 5, "substrate": "α-cristobalite SiO₂(101) with 2.4 OSiMe₃ and 2.4 OH per nm²", "series": ["Ti clusters on α-cristobalite SiO₂(101) with 2.4 OSiMe₃ and 2.4 OH per nm², by the number of atoms", "Clusters of 5 atoms on α-cristobalite SiO₂(101) with 2.4 OSiMe₃ and 2.4 OH per nm², by the metal", "Clusters of 5 Ti atoms, by the substrate"], "slab": "The slab was cut from the bulk crystal, with two sheets of tetrahedra. Its lowest layers are held at the bulk's places, and their cut bonds are capped with H. Its top was annealed with the learned potential PET-MAD-S 1.6, and r²SCAN+rVV10 then chose among several forms. SiMe₃ took the place of H in half of the silanols. Its cell has 160 atoms. The groups are crowded, and this is one of several ways to place them.", "method": "Plane-wave PAW DFT, with a dipole correction, a 2×2 k-mesh and 0.03 eV of Gaussian smearing, from which the energies are extrapolated to none. r²SCAN+rVV10 (cutoff 570 eV) chose the structures. PBEsol (510 eV) and rev-vdW-DF2 (510 eV) relaxed those again wherever they give a value, with no wider search. All are on r²SCAN+rVV10's lattice. In the DFT code each final energy had a search for lower electronic states with collinear spins, which doesn't try every magnetic order. There is no spin–orbit, zero-point or thermal term, and no vibrations were calculated. The free atom is in each method's lowest state, which needn't be the real atom's.", "search": "The learned potentials PET-MAD-S v1.6.0 and PET-OMat-S v1.0.0 (with D3) and a third one relaxed 650 random, grown and altered starts, some of them as deep as the lone adatom, and any that split or came within 4.3 Å of its periodic image was dropped. r²SCAN+rVV10 at 450 eV on a 1×1 k-mesh shifted off Γ began to relax 32 of their low structures, and went on with 20, of which 6 had the full settings. A potential also chose some of the relaxations' steps, but every structure here ends on DFT's own forces (at most 0.06 eV/Å, or 0.08 in the other relaxed methods).", "definitions": "A cluster is heaped if an atom sits on top of others, or stands over 1.2 Å above one and clearly further from the slab, so an upright one counts. Any other is called flat, and can be tilted, puckered or even three-dimensional. Either may be a saddle. One under which a bond of the slab has parted counts apart, as reacted. Reactions, alloying and defects weren't searched for. But for their difference, the energies are of the lower of flat and heaped, and a positive binding is a gain.", "known_errors": "This method missed our own marks against measurements. In r²SCAN+rVV10, dimers' binding on metals had a median error of 47% (0.09 eV; always guessing the measured median gives 34%), too strong in 6 of 14, with the right sign in 10 of 11 changes over 0.1 eV. Lone atoms' binding, nearly all on metals, had a median error of 26% (0.53 eV; always guessing the measured median gives 15%), too strong in 21 of 26, with the right sign in 48 of 62 changes over 0.1 eV. Whether the flat cluster of six is the lower gave the observed wetting in 50 of 59 pairs, and wrongly said 'wets' in 9 and 'does not wet' in 0, while guessing that metals alone are wetted gets 50. No nitride, silica or passivated face was among these. A search of twice the effort from another seed, on 25 random pairs of this sort, ended over 0.1 eV lower for 8 of 129 structures and as much higher for 1 (by at most 1.2 eV, or 11% of that one's binding against free atoms). It found 6 forms that the first hadn't, and missed 3. With a denser mesh (and a metal one layer thicker) or a wider sheet, the binding per atom of 12 clusters of four against free atoms moved by at most 0.09 eV (2%). Heaped less flat moved by at most 0.11 eV (10% of its mean size), but for one case whose new search missed the lowest heap, by 2.0 eV.", "doubts": ["Some of these results are doubtful; see the notes after them."], "changes_of_form": ["In PBEsol the heaped cluster reacted with the surface."], "forms_not_found": {"flat": "Of the flat structures that r²SCAN+rVV10 followed, 4 became heaped and 9 reacted with the surface."}, "structures_in_r²SCAN+rVV10": {"surface_cell_ang": [[12.86, 0.0], [-2.05, 12.69]], "heaped": {"shape": "three-dimensional", "raised_atoms": 3, "distances_between_neighbours_ang": [2.45, 2.54, 2.56, 2.57, 2.57, 2.57, 2.59, 2.62, 2.67], "each_atom's_nearest_in_the_slab_ang": ["H 2.25, H 2.33, C 2.71", "H 2.12, C 2.52", "O 2.33", "H 2.11, H 2.12, O 2.22", "H 2.82"], "heights_over_the_clean_slab's_highest_atom_but_H_ang": [0.41, 0.47, -1.47, -1.37, 0.92], "largest_move_of_a_slab_atom_but_H_ang": 0.68, "bader_charge_e": 0.8, "atoms'_Hirshfeld_moments_muB": [0.1, -0.9, 0.4, 1.7, -1.5], "moment_of_the_cell_muB": 0.0, "highest_filled_and_lowest_empty_level_on_the_mesh_from_the_vacuum_eV": [-2.86, -2.1], "binding_within_the_cluster_lifted_off_and_frozen_eV": 10.29, "binding_of_that_frozen_cluster_to_the_slab_eV": 1.81, "distance_to_its_periodic_image_ang": 10.2, "atoms_from_its_middle_ang": ["Ti 1.28 0.44 0.61", "Ti -0.81 -1.06 0.68", "Ti -0.46 0.66 -1.26", "Ti 1.10 -1.37 -1.16", "Ti -1.10 1.34 1.13"], "nearest_slab_atoms_ang": ["H 0.03 -3.16 -0.88", "H -2.16 -1.94 -0.70", "H 1.91 -0.14 -2.69", "O 2.26 -1.07 -3.02", "H 2.97 1.62 -0.28", "O -1.37 1.97 -2.95", "H 2.13 2.55 1.05", "H 0.63 -3.37 -2.60", "C -2.59 -2.71 0.01", "H -1.79 -3.36 0.37", "H -3.09 -2.22 0.86", "C 2.89 2.59 0.24", "C 0.06 -3.83 -1.78", "H 0.00 3.34 -0.53", "H -1.83 2.75 -2.61", "H 4.16 -0.24 -0.18", "H 2.62 -4.14 -0.18", "O -0.60 0.21 -4.61"]}, "reacted": {"shape": "planar", "distances_between_neighbours_ang": [2.49, 2.55, 2.73, 2.77, 2.77], "each_atom's_nearest_in_the_slab_ang": ["H 2.00, O 2.12, O 2.13, Si 2.43", "O 2.07, O 2.21, O 2.22, H 2.30", "H 1.92, O 2.11, O 2.43", "H 1.87, H 1.93, O 2.08, O 2.08", "H 1.79, O 1.92, O 2.01"], "heights_over_the_clean_slab's_highest_atom_but_H_ang": [-2.51, -2.65, -3.07, -2.31, -2.47], "slab_bonds_parted": {"H–O": 2, "O–Si": 2}, "largest_move_of_a_slab_atom_but_H_ang": 4.43, "bader_charge_e": 6.33, "atoms'_Hirshfeld_moments_muB": [-0.8, 1.5, 1.2, 0.3, 1.2], "moment_of_the_cell_muB": 4.0, "highest_filled_and_lowest_empty_level_on_the_mesh_from_the_vacuum_eV": [-2.53, -1.51], "distance_to_its_periodic_image_ang": 7.9, "atoms_from_its_middle_ang": ["Ti -1.32 0.47 0.10", "Ti -3.04 2.64 -0.05", "Ti 1.04 1.27 -0.47", "Ti 0.76 -1.34 0.29", "Ti 2.56 -3.05 0.13"], "nearest_slab_atoms_ang": ["H 0.79 -3.18 -0.04", "H 0.40 0.38 1.10", "O 2.78 -4.77 -0.70", "O 1.97 -2.10 1.80", "O -1.93 1.91 1.54", "O -1.12 -1.53 -0.58", "O 1.44 0.35 -2.33", "H 4.48 -2.00 0.10", "O -2.43 3.26 -2.08", "O -4.91 1.70 -0.80", "H 1.30 3.14 0.75", "H -2.34 4.80 0.35", "Si -1.13 2.11 -1.69", "O 0.24 3.21 -1.70", "H -3.91 3.13 2.20", "Si 2.50 -0.82 -1.56", "H -1.08 -2.50 1.97", "C -1.33 4.64 0.76", "H -5.73 2.18 -0.60", "H 1.31 2.08 2.21", "O -4.84 4.81 -0.29", "C 0.92 3.00 1.78", "C 5.13 -2.11 0.99", "Si -0.95 3.19 1.92", "H 4.58 -1.77 1.87", "H 3.96 -5.15 1.70", "C -4.93 3.54 2.21", "C -0.67 -2.11 2.91", "H -0.82 -1.03 2.95", "Si 1.13 -2.59 3.14", "H -0.64 4.68 -0.08", "Si 0.11 0.22 -3.30", "Si -1.21 -2.23 -2.05", "H -5.61 2.76 1.85", "O 2.80 -1.89 -2.84", "O 3.89 0.14 -1.63", "Si -3.55 3.28 -3.26", "Si 2.53 -5.51 -2.11", "H 0.92 -4.91 2.36", "O 5.04 -3.06 -2.17", "O -0.97 1.43 -3.20"]}}, "lone_adatom": {"binding_against_the_free_atom_eV": {"r²SCAN+rVV10": 0.78, "PBEsol": 1.02, "rev-vdW-DF2": 0.86}, "in_r²SCAN+rVV10": {"each_atom's_nearest_in_the_slab_ang": ["H 2.22, H 2.29, O 2.37, O 2.41, O 2.43, O 2.53"], "heights_over_the_clean_slab's_highest_atom_but_H_ang": [-3.03], "largest_move_of_a_slab_atom_but_H_ang": 0.85, "bader_charge_e": 0.6, "atoms'_Hirshfeld_moments_muB": [2.9], "moment_of_the_cell_muB": 4.0, "highest_filled_and_lowest_empty_level_on_the_mesh_from_the_vacuum_eV": [-1.96, -1.27]}}, "free_atom's_unpaired_electrons": {"r²SCAN+rVV10": 4.0, "PBEsol": 4.0, "rev-vdW-DF2": 3.5, "HSE06+D3(BJ)": 2.0}, "bulk_metal_cohesive_energy_eV": {"r²SCAN+rVV10": 4.88, "PBEsol": 5.82, "rev-vdW-DF2": 5.38}, "clean_slab_in_r²SCAN+rVV10": {"band_edges_from_the_vacuum_on_a_2x2_mesh_through_Gamma_eV": [-6.86, -0.93]}, "other_runs": "Those of the lone adatom, the clean slab and the other references are in this pair's record of two atoms, and each smaller cluster's in its own.", "notes_on_the_results": {"doubts": ["Under the lone adatom, a slab atom over 4.5 Å away moved by 0.9 Å, so its energy may include a change of the surface itself.", "The lone adatom lies 3.0 Å below the slab's highest atom but H, and so in the surface or a hollow of it.", "Under the flat cluster of 4, a slab atom over 4.5 Å away moved by 0.5 Å, so its energy may include a change of the surface itself.", "Under the heaped cluster of 4, a slab atom over 4.5 Å away moved by 1.7 Å, so its energy may include a change of the surface itself.", "An atom of the heaped cluster of 4 lies 3.6 Å below the slab's highest atom but H, and so in the surface or a hollow of it.", "Under the heaped cluster, a slab atom over 4.5 Å away moved by 0.5 Å, so its energy may include a change of the surface itself.", "An atom of the heaped cluster lies 1.5 Å below the slab's highest atom but H, and so in the surface or a hollow of it.", "In r²SCAN+rVV10 the lone adatom has sunk into the surface, while 5 of the 5 atoms of the cluster that the energies use lie over 1.5 Å higher. So its bindings against lone adatoms include the cost of bringing those up, and don't say how atoms bind when they meet on top of the surface.", "The lowest clusters of 2, 3 and 4 lie at another depth than this size's, by over 1.5 Å. So a binding that counts from such a one includes a change of place, and can be large and of either sign.", "With 3 Ti, a heaped structure that was about 0.8 eV lower on the rough settings didn't keep that form as it was relaxed further. So the heaped one that is left lies high, and the energies that would rest on it are left out.", "With 5 Ti, a heaped structure that was about 0.8 eV lower on the rough settings didn't keep that form as it was relaxed further. So the heaped one that is left lies high, and the energies that would rest on it are left out.", "With 2, 3, 4 and 5 Ti a reacted structure lies lower in r²SCAN+rVV10, so the intact ones that the energies use are only metastable.", "The program questioned the state or energy of the flat cluster of 4 in rev-vdW-DF2 (reoriented_spins)."]}, "run_times": ["relaxations with a learned potential, and not DFT, 4 runs (165 atoms): 1 to 51 s each on one shared H100.", "search for a cluster's structures on the learned potential PET-MAD-S v1.6.0 (165 atoms): 3,087 s on 8 vCPUs (Intel Xeon).", "search for a cluster's structures on the learned potential PET-OMat-S v1.0.0 (165 atoms): 2,769 s on 8 vCPUs (AMD EPYC).", "r²SCAN+rVV10 points of a first look at a cluster (first steps chosen on PET-MAD-S v1.6.0, corrected to them), in the DFT code, 11 runs (165 atoms): 25 to 55 s each on one H100.", "r²SCAN+rVV10 points of a first look at a cluster (first steps chosen on PET-OMat-S v1.0.0, corrected to them), in the DFT code, 15 runs (165 atoms): 20 to 47 s each on one H100.", "r²SCAN+rVV10 points of a first look at a cluster, in the DFT code, 6 runs (165 atoms): 15 to 19 s each on one H100.", "r²SCAN+rVV10 points that relax a cluster (first steps chosen on PET-OMat-S v1.0.0, corrected to them), in the DFT code, 9 runs (165 atoms): 48 to 180 s each on one H100.", "r²SCAN+rVV10 points that relax a cluster (first steps chosen on PET-MAD-S v1.6.0, corrected to them), in the DFT code, 8 runs (165 atoms): 35 to 123 s each on one H100.", "r²SCAN+rVV10 points that relax a cluster, with the search for lower states (first steps chosen on PET-OMat-S v1.0.0, corrected to them), in the DFT code, 3 runs (165 atoms): 101 to 145 s each on one H100.", "r²SCAN+rVV10 points that relax a cluster, with the search for lower states (first steps chosen on PET-MAD-S v1.6.0, corrected to them), in the DFT code (165 atoms): 57 s on one H100.", "r²SCAN+rVV10 points that relax a cluster, in the DFT code, 3 runs (165 atoms): 47 to 101 s each on one H100.", "r²SCAN+rVV10 points that relax a cluster, with the search for lower states, in the DFT code, 2 runs (165 atoms): 87 to 102 s each on one H100.", "search for a cluster's structures at the lone adatom's depth, on the learned potential PET-MAD-S v1.6.0, 3 runs (165 atoms): 502 to 939 s each on 16 vCPUs (AMD EPYC, Intel Xeon).", "search for a cluster's structures at the lone adatom's depth, on the learned potential PET-OMat-S v1.0.0, 3 runs (165 atoms): 405 to 686 s each on 16 vCPUs (AMD EPYC, Intel Xeon).", "PBEsol points that relax a cluster, with the search for lower states, in the DFT code, 3 runs (165 atoms): 41 to 93 s each on one H100.", "rev-vdW-DF2 points that relax a cluster, with the search for lower states, in the DFT code (165 atoms): 65 s on one H100.", "r²SCAN+rVV10 single points of a cluster lifted off its slab, with the search for lower states, in the DFT code (5 atoms): 40 s on one H100."]}